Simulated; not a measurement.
{"material": "Fm-3m Tl₂PtCl₆(111) on Fm-3m Rb₂TeCl₆(111)", "family": "junctions of semiconductors and insulators", "design": {"substrate": "Rb2TeCl6", "film": "Tl2PtCl6", "fit": 1}, "method": "One abrupt interface between two stoichiometric slabs in vacuum, at 0 K, with the film strained to the substrate. Indices are on the axes of each space group's standard setting. Each crystal was relaxed beforehand in r²SCAN+rVV10 in VASP. The learned potential PET-MAD ranked its faces and endings, and with D3 chose the arrangement, and but for magnetic metals and some other magnets set the film's thinning and inner displacements and each slab's far face, which DFT holds as they are. r²SCAN+rVV10 in our DFT code (PAW, 480 eV, dipole correction) relaxed up to 6 Å on each side of the interface, and the same atoms of each slab alone, for up to three pairs of endings. The values are those of the pair with the highest work of separation less the cost of its two cuts, which is the potential's less what the bare slabs gain in DFT. Band edges are those of the unstrained bulk crystals in HSE06, plus any spin–orbit shift from r²SCAN in VASP, lined up by the atoms' potentials in each slab's middle, and followed to the interface along any field there.", "check_against_measurements": {"summary": "The valence offsets were compared with published measurements on 103 pairs, whatever face was measured, and the conduction offsets on 40, many of them derived from measured gaps. They were 0.91 and 0.93 eV off (root mean square). Half of the valence offsets were within 0.38 eV, but 19 missed by over 1 eV, and the worst by 3.9 eV. Sorted afterwards, those with a face that is said to be made neutral by a partly filled plane, or with a warning of a field, did no better than predicting no change, and those with a gap of over 6 eV were about 1.2 eV off. The work and the dipole are unchecked. About a fifth of the library was added after this comparison: most of its magnets, ordered alloys and semimetals, every crystal of over 24 atoms, and those with Pr, Nd or a noble gas.", "properties": {"valence offset": {"bar": "missed, with a mean error in a change of 0.92 eV, against a bar of 0.35 and 1.76 for predicting no change", "least_change_taken_as_resolved": "0.95 eV"}, "conduction offset": {"bar": "missed, with a mean error in a change of 0.70 eV, against a bar of 0.35 and 1.42 for predicting no change", "least_change_taken_as_resolved": "0.95 eV"}}}, "known_limit": "Our DFT code often warns that a k-mesh, which is shifted off Γ, lacks the crystal's symmetry. For 107 bulk crystals with that warning, the HSE06 gaps were within 0.1 eV of VASP's. Its effect on the slabs is untested.", "warnings": ["Nothing tests how far the two crystals would react in time, or whether this interface could be grown. Other faces, endings or oxygen contents can give very different values."], "substrate": {"formula": "Rb2TeCl6", "space_group": "Fm-3m", "lattice_lengths_A": [10.144, 10.144, 10.144], "face": "(111)", "cells_in_the_ending": 1, "outer_planes_before_relaxing": "RbCl₃, Te at 1.5 Å, RbCl₃ at 2.9 Å", "on_the_relaxed_bare_face": "each element's outermost atom lies at a depth of 0.0 Å for Cl, 0.3 Å for Rb and 1.4 Å for Te", "hse06_gap_eV": 3.07, "r2scan_rvv10_gap_without_spin_orbit_coupling_eV": 2.66, "spin_orbit_coupling_included": true, "bare_ionisation_energy_eV": 6.5, "bare_electron_affinity_eV": 3.42}, "film": {"formula": "Tl2PtCl6", "space_group": "Fm-3m", "lattice_lengths_A": [9.698, 9.698, 9.698], "face": "(111)", "cells_in_the_ending": 1, "outer_planes_before_relaxing": "TlCl₃, Pt at 1.4 Å, TlCl₃ at 2.8 Å", "on_the_relaxed_bare_face": "each element's outermost atom lies at a depth of 0.0 Å for Cl, 0.3 Å for Tl and 1.3 Å for Pt", "note": "The lattice lengths are the unstrained crystal's, and the bare levels the strained film's.", "hse06_gap_eV": 2.56, "r2scan_rvv10_gap_without_spin_orbit_coupling_eV": 1.67, "spin_orbit_coupling_included": true, "bare_ionisation_energy_eV": 7.48, "bare_electron_affinity_eV": 4.92}, "fit": "1 cell of Tl₂PtCl₆(111) on 1 of Rb₂TeCl₆(111), with [01-1] along [10-1], in 44.6 Å² and 72 atoms; the film is strained by +4.6% and +4.6% in the plane and −3.1% along its normal", "values": {"valence_offset_eV": -0.65, "conduction_offset_eV": -1.16, "work_of_separation_J_per_m2": 0.34, "shortest_distance_across_A": 3.47, "interface_dipole_eV": 0.34, "alignment": "staggered (type II), with the lower conduction edge in Tl₂PtCl₆ and the higher valence edge in Rb₂TeCl₆"}, "standard_errors": {}, "definitions": {"valence_offset_eV": "The film's valence edge less the substrate's.", "conduction_offset_eV": "The film's conduction edge less the substrate's.", "work_of_separation_J_per_m2": "The energy to part the interface into two relaxed slabs, with the film still strained.", "shortest_distance_across_A": "The shortest distance between an atom of the substrate and one of the film.", "interface_dipole_eV": "How far joining raises the film's levels against the substrate's, from where a common vacuum level puts them."}, "search": ["the learned potential PET-MAD, with D3's dispersion, relaxed 32 placings, and has a work of separation of 0.33 J/m² for this one", "Rb₂TeCl₆ ends, before relaxing and in one cell of its face, in RbCl₃, Te at 1.5 Å, RbCl₃ at 2.9 Å", "Tl₂PtCl₆ ends, before relaxing and in one cell of its face, in TlCl₃, Pt at 1.4 Å, TlCl₃ at 2.8 Å"], "other_endings": [], "bonding": "shortest distance across 3.47 Å (Cl–Rb, the film's atom first); contacts within 1.17 times their covalent radii and 0.7 Å of both atoms' shortest: Cl–Rb 6.7 per nm² at 3.47–3.49 Å", "structure": {"cell_A": [[7.173, 0.0, 0.0], [-3.586, 6.212, 0.0], [0.0, 0.0, 56.0]], "symbols": "Cl Cl Cl Rb Te Rb Cl Cl Cl Cl Cl Cl Rb Te Rb Cl Cl Cl Cl Cl Cl Rb Te Rb Cl Cl Cl Cl Cl Cl Rb Te Rb Cl Cl Cl Tl Cl Cl Cl Pt Cl Cl Cl Tl Tl Cl Cl Cl Pt Cl Cl Cl Tl Tl Cl Cl Cl Pt Cl Cl Cl Tl Tl Cl Cl Cl Pt Cl Cl Cl Tl", "substrate_atoms": 36, "positions_from_the_learned_potential_A": [[5.35, 1.06, 6.62], [3.59, 4.11, 6.6], [1.83, 1.06, 6.61], [0.0, 4.14, 6.88], [0.01, 0.0, 8.02], [3.59, 2.07, 9.6], [-1.8, 5.18, 9.55], [0.0, 2.05, 9.55], [1.81, 5.18, 9.55], [1.79, 3.11, 12.49], [0.0, 6.21, 12.49], [-1.79, 3.11, 12.49], [3.59, 6.21, 12.5], [3.59, 2.07, 13.96], [-0.0, 4.14, 15.42], [5.38, 1.03, 15.43], [3.59, 4.14, 15.43], [1.79, 1.03, 15.43], [-1.8, 5.18, 18.35], [-0.0, 2.07, 18.35], [1.8, 5.18, 18.35], [3.59, 2.07, 18.35], [-0.0, 4.14, 19.82], [3.59, 6.21, 21.28], [1.8, 3.1, 21.28], [3.59, 0.0, 21.28], [5.38, 3.1, 21.28], [5.36, 1.03, 24.21], [3.57, 4.15, 24.19], [1.77, 1.04, 24.22], [-0.02, 4.13, 24.26], [3.56, 6.2, 25.7], [3.55, 2.05, 27.23], [-1.81, 5.15, 27.14], [-0.04, 2.06, 27.15], [1.75, 5.14, 27.12], [-0.05, 4.11, 49.18], [3.53, 3.94, 49.4], [1.85, 1.06, 49.4], [5.18, 1.04, 49.4], [3.52, 2.02, 48.08], [3.51, 0.1, 46.73], [5.19, 2.96, 46.73], [1.86, 2.98, 46.73], [3.52, 6.16, 46.71], [3.52, 2.02, 43.79], [-0.01, 1.9, 43.79], [1.83, 5.24, 43.79], [-2.01, 5.15, 43.79], [3.52, 6.17, 42.48], [3.46, 4.23, 41.16], [1.64, 0.86, 41.16], [5.46, 0.99, 41.17], [-0.06, 4.1, 41.17], [3.52, 6.16, 38.37], [-0.01, 6.04, 38.37], [-1.76, 3.17, 38.37], [1.57, 3.08, 38.36], [-0.07, 4.1, 37.06], [-0.13, 2.16, 35.74], [1.64, 5.0, 35.74], [-1.71, 5.13, 35.75], [3.53, 2.03, 35.75], [-0.06, 4.11, 32.86], [3.54, 3.95, 32.79], [1.87, 1.09, 32.78], [5.18, 1.07, 32.79], [3.54, 2.04, 31.45], [3.53, 0.13, 30.1], [5.2, 2.99, 30.11], [1.88, 3.0, 30.1], [3.55, 6.18, 30.2]], "relaxed_positions_A": [[5.35, 1.06, 6.62], [3.59, 4.11, 6.6], [1.83, 1.06, 6.61], [0.0, 4.14, 6.88], [0.01, 0.0, 8.02], [3.59, 2.07, 9.6], [-1.8, 5.18, 9.55], [0.0, 2.05, 9.55], [1.81, 5.18, 9.55], [1.79, 3.11, 12.49], [0.0, 6.21, 12.49], [-1.79, 3.11, 12.49], [3.59, 6.21, 12.5], [3.59, 2.07, 13.96], [0.0, 4.14, 15.42], [5.38, 1.03, 15.43], [3.59, 4.14, 15.43], [1.79, 1.03, 15.43], [-1.8, 5.18, 18.35], [0.0, 2.07, 18.35], [1.8, 5.18, 18.35], [3.59, 2.07, 18.35], [0.0, 4.14, 19.82], [3.59, 6.21, 21.28], [1.8, 3.1, 21.28], [3.59, 0.0, 21.28], [5.38, 3.1, 21.28], [5.36, 1.03, 24.25], [3.56, 4.14, 24.24], [1.77, 1.03, 24.25], [-0.02, 4.13, 24.24], [3.56, 6.2, 25.73], [3.56, 2.05, 27.17], [-1.82, 5.15, 27.2], [-0.03, 2.06, 27.2], [1.75, 5.16, 27.19], [-0.04, 4.12, 48.94], [3.54, 3.95, 49.15], [1.86, 1.08, 49.15], [5.19, 1.06, 49.15], [3.53, 2.03, 47.83], [3.52, 0.11, 46.48], [5.2, 2.98, 46.48], [1.87, 2.99, 46.48], [3.53, 6.17, 46.46], [3.53, 2.03, 43.54], [0.0, 1.91, 43.54], [1.84, 5.25, 43.55], [-2.0, 5.16, 43.54], [3.53, 6.18, 42.23], [3.47, 4.24, 40.92], [1.65, 0.87, 40.92], [5.48, 1.0, 40.93], [-0.05, 4.11, 40.92], [3.53, 6.17, 38.12], [0.0, 6.05, 38.12], [-1.74, 3.18, 38.12], [1.59, 3.09, 38.12], [-0.06, 4.11, 36.81], [-0.11, 2.17, 35.49], [1.65, 5.01, 35.49], [-1.7, 5.14, 35.5], [3.54, 2.04, 35.5], [-0.05, 4.11, 32.71], [3.57, 3.96, 32.73], [1.86, 1.1, 32.73], [5.19, 1.05, 32.73], [3.54, 2.04, 31.4], [3.52, 0.13, 30.07], [5.21, 2.98, 30.08], [1.89, 3.02, 30.08], [3.55, 6.18, 30.13]], "largest_force_eV_per_A": 0.028}, "run_times": ["structure search with the learned potential PET-MAD and D3 (72 atoms): 200 s on 16 vCPUs (AMD EPYC).", "r²SCAN+rVV10 potentials and edges of a bulk crystal in our DFT code, 2 runs (9 atoms): 5 to 7 s each on 16 vCPUs (AMD EPYC).", "HSE06 band edges of a bulk crystal in our DFT code, 2 runs (9 atoms): 7 to 12 s each on 16 vCPUs (AMD EPYC).", "r²SCAN+rVV10 relaxation of a slab in our DFT code, 3 runs (36 to 72 atoms): 109 to 396 s each on 16 vCPUs (AMD EPYC, Intel Xeon).", "r²SCAN+rVV10 single point of a slab in our DFT code, 3 runs (36 to 72 atoms): 58 to 91 s each on 16 vCPUs (AMD EPYC, Intel Xeon)."]}